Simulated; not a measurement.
{"series": "Adsorption of light diatomic gases on θ-TaN(0001), with a full layer of NH in the places of the next N", "what_changes": "the molecule", "about": "These values are gathered from the members' own records, and the series may have further members that aren't given here. A pair of members is compared in the methods that have both. The methods disagree on it if two put it in opposite orders, each by more than any stated margin, and it's otherwise too close to tell if one is within that margin. Signs are counted likewise. A percentage is null where the mean size is within the margin. Agreement between methods doesn't show that they're right.", "quantities": [{"quantity": "adsorption energy, in eV", "methods_and_checks": ["Plane-wave PAW DFT, with one adsorbate in a periodic slab's cell. A learned potential proposed the poses, r²SCAN+rVV10 relaxed the best, and the other functionals took its lowest structure, which they relaxed again on metals and left as it was elsewhere, so another form may be lower in them. Each value is for the lowest structure found in which the adsorbate stays whole, counted from the clean slab and the free adsorbate, and is negative for binding. A member that reacted in every start, or in effect in its lowest structure, is missing. Reactions weren't searched for and no barrier was calculated, so a member with no remark on a lower product may be only metastable too. Members can also differ in their cell, as each one's coverage shows, and unlike surfaces in their slab's thickness and in how fully they're ended."], "members": [{"member": "H2", "note": "1.1 per nm²; no bond to the surface; its class is unchecked against measurements", "r²SCAN+rVV10": -0.06, "rev-vdW-DF2": -0.06, "vdW-DF2": -0.07}, {"member": "N2", "note": "1.1 per nm²; no bond to the surface; its class is unchecked against measurements", "r²SCAN+rVV10": -0.12, "rev-vdW-DF2": -0.1, "vdW-DF2": -0.13}, {"member": "CO", "note": "1.1 per nm²; C bonded to the surface's N at 1.22 Å, with 1 N–H bond of the slab opened; its class is unchecked against measurements", "r²SCAN+rVV10": -0.97, "rev-vdW-DF2": -0.69, "vdW-DF2": -0.17, "RPBE": -0.19}, {"member": "NO", "note": "1.1 per nm²; N bonded to the surface's N at 1.33 Å, hydrogen-bonded, with 1 N–H bond of the slab opened; its class is unchecked against measurements", "r²SCAN+rVV10": -0.62, "rev-vdW-DF2": -0.6, "vdW-DF2": 0.03, "RPBE": 0.05}, {"member": "O2", "note": "1.1 per nm²; hydrogen-bonded; counted from a magnetic state of the clean slab, 0.06 eV below its first in r²SCAN+rVV10; its class is unchecked against measurements; its own record has a doubt", "r²SCAN+rVV10": -0.34, "rev-vdW-DF2": -0.4, "vdW-DF2": -0.47}], "agreement": {"margin": 0.05, "all methods": {"on_each_member's_sign": {"agree": 4, "disagree": 0, "too_close_to_tell": 1}, "on_each_pair's_order": {"agree": 4, "disagree": 4, "too_close_to_tell": 2}}, "rev-vdW-DF2 against r²SCAN+rVV10": {"on_each_member's_sign": {"agree": 5, "disagree": 0}, "on_each_pair's_order": {"agree": 9, "disagree": 0, "too_close_to_tell": 1}, "mean_difference": 0.052, "mean_absolute_difference_as_percent_of_the_mean_size": 18.0, "mean_absolute_difference_in_changes_between_members_as_percent_of_their_mean_size": 30.2}, "vdW-DF2 against r²SCAN+rVV10": {"on_each_member's_sign": {"agree": 4, "disagree": 0, "too_close_to_tell": 1}, "on_each_pair's_order": {"agree": 5, "disagree": 4, "too_close_to_tell": 1}, "mean_difference": 0.26, "mean_absolute_difference_as_percent_of_the_mean_size": 75.8, "mean_absolute_difference_in_changes_between_members_as_percent_of_their_mean_size": 108.6}, "RPBE against r²SCAN+rVV10": {"on_each_member's_sign": {"agree": 1, "disagree": 0, "too_close_to_tell": 1}, "on_each_pair's_order": {"agree": 1, "disagree": 0}, "mean_difference": 0.725, "mean_absolute_difference_as_percent_of_the_mean_size": 91.2, "mean_absolute_difference_in_changes_between_members_as_percent_of_their_mean_size": 31.4}}}]}